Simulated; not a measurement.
{"material": "F-43m AlSb(110) on R-3c AlF₃(11-20)", "family": "junctions of semiconductors and insulators", "design": {"substrate": "AlF3", "film": "AlSb", "fit": 1}, "method": "One abrupt interface between two stoichiometric slabs in vacuum, at 0 K, with the film strained to the substrate. Indices are on the axes of each space group's standard setting. Each crystal was relaxed beforehand in r²SCAN+rVV10 in VASP. The learned potential PET-MAD ranked its faces and endings, and with D3 chose the arrangement, and but for magnetic metals and some other magnets set the film's thinning and inner displacements and each slab's far face, which DFT holds as they are. r²SCAN+rVV10 in our DFT code (PAW, 480 eV, dipole correction) relaxed up to 6 Å on each side of the interface, and the same atoms of each slab alone, for up to three pairs of endings. The values are those of the pair with the highest work of separation less the cost of its two cuts, which is the potential's less what the bare slabs gain in DFT. Band edges are those of the unstrained bulk crystals in HSE06, plus any spin–orbit shift from r²SCAN in VASP, lined up by the atoms' potentials in each slab's middle, and followed to the interface along any field there.", "check_against_measurements": {"summary": "The valence offsets were compared with published measurements on 103 pairs, whatever face was measured, and the conduction offsets on 40, many of them derived from measured gaps. They were 0.91 and 0.93 eV off (root mean square). Half of the valence offsets were within 0.38 eV, but 19 missed by over 1 eV, and the worst by 3.9 eV. Sorted afterwards, those with a face that is said to be made neutral by a partly filled plane, or with a warning of a field, did no better than predicting no change, and those with a gap of over 6 eV were about 1.2 eV off. The work and the dipole are unchecked. About a fifth of the library was added after this comparison: most of its magnets, ordered alloys and semimetals, every crystal of over 24 atoms, and those with Pr, Nd or a noble gas.", "properties": {"valence offset": {"bar": "missed, with a mean error in a change of 0.92 eV, against a bar of 0.35 and 1.76 for predicting no change", "least_change_taken_as_resolved": "0.95 eV"}, "conduction offset": {"bar": "missed, with a mean error in a change of 0.70 eV, against a bar of 0.35 and 1.42 for predicting no change", "least_change_taken_as_resolved": "0.95 eV"}}}, "known_limit": "Our DFT code often warns that a k-mesh, which is shifted off Γ, lacks the crystal's symmetry. For 107 bulk crystals with that warning, the HSE06 gaps were within 0.1 eV of VASP's. Its effect on the slabs is untested.", "warnings": ["Nothing tests how far the two crystals would react in time, or whether this interface could be grown. Other faces, endings or oxygen contents can give very different values."], "caution": "Some of these results are doubtful; see the notes after them.", "substrate": {"formula": "AlF3", "space_group": "R-3c", "lattice_lengths_A": [4.795, 4.795, 12.48], "face": "(11-20)", "cells_in_the_ending": 1, "outer_planes_before_relaxing": "F₂, F at 0.5 Å, Al₂ at 1.0 Å, F at 1.4 Å", "on_the_relaxed_bare_face": "each element's outermost atom lies at a depth of 0.0 Å for F and 1.4 Å for Al", "hse06_gap_eV": 10.75, "r2scan_rvv10_gap_without_spin_orbit_coupling_eV": 9.22, "spin_orbit_coupling_included": false, "bare_ionisation_energy_eV": 13.93, "bare_electron_affinity_eV": 3.18}, "film": {"formula": "AlSb", "space_group": "F-43m", "lattice_lengths_A": [6.165, 6.165, 6.165], "face": "(110)", "cells_in_the_ending": 1, "outer_planes_before_relaxing": "AlSb, AlSb at 2.2 Å", "on_the_relaxed_bare_face": "each element's outermost atom lies at a depth of 0.0 Å for Sb and 0.8 Å for Al", "note": "The lattice lengths are the unstrained crystal's, and the bare levels the strained film's.", "hse06_gap_eV": 1.55, "r2scan_rvv10_gap_without_spin_orbit_coupling_eV": 1.45, "spin_orbit_coupling_included": true, "bare_ionisation_energy_eV": 5.01, "bare_electron_affinity_eV": 3.45}, "fit": "4 cells of AlSb(110) on 3 of AlF₃(11-20), with [1-10] along [1-102], in 103.6 Å² and 280 atoms; the film is strained by +1.2% and −4.7% in the plane and +1.8% along its normal", "values": {"valence_offset_eV": 7.66, "conduction_offset_eV": -1.54, "work_of_separation_J_per_m2": 0.78, "shortest_distance_across_A": 1.83, "interface_dipole_eV": -1.27, "alignment": "straddling (type I), with the lower conduction edge in AlSb and the higher valence edge in AlSb"}, "standard_errors": {}, "definitions": {"valence_offset_eV": "The film's valence edge less the substrate's.", "conduction_offset_eV": "The film's conduction edge less the substrate's.", "work_of_separation_J_per_m2": "The energy to part the interface into two relaxed slabs, with the film still strained.", "shortest_distance_across_A": "The shortest distance between an atom of the substrate and one of the film.", "interface_dipole_eV": "How far joining raises the film's levels against the substrate's, from where a common vacuum level puts them."}, "search": ["the learned potential PET-MAD, with D3's dispersion, relaxed 32 placings, and has a work of separation of 0.77 J/m² for this one", "AlF₃ ends, before relaxing and in one cell of its face, in F₂, F at 0.5 Å, Al₂ at 1.0 Å, F at 1.4 Å", "AlSb ends, before relaxing and in one cell of its face, in AlSb, AlSb at 2.2 Å"], "other_endings": [], "bonding": "shortest distance across 1.83 Å (Al–F, the film's atom first); contacts within 1.17 times their covalent radii and 0.7 Å of both atoms' shortest: Al–F 4.8 per nm² at 1.83–1.91 Å, Sb–Al 1.9 per nm² at 2.74 Å", "structure": {"cell_A": [[5.392, 6.914, 0.0], [-9.598, 6.914, 0.0], [0.0, 0.0, 57.6]], "symbols": "F F F Al Al F F F F F F Al Al F F F F F F Al Al F F F F F F Al Al F F F F F F Al Al F F F F F F Al Al F F F F F F Al Al F F F F F F Al Al F F F F F F Al Al F F F F F F Al Al F F F F F F Al Al F F F F F F Al Al F F F F F F Al Al F F F F F F Al Al F F F F F F Al Al F F F F F F Al Al F F F F F F Al Al F F F F F F Al Al F F F F F F Al Al F F F F F F Al Al F F F F F F Al Al F F F F F F Al Al F F F F F F Al Al F F F F F F Al Al F F F Al Sb Al Sb Al Sb Al Sb Al Sb Al Sb Al Sb Al Sb Al Sb Al Sb Al Sb Al Sb Al Sb Al Sb Al Sb Al Sb Al Sb Al Sb Al Sb Al Sb Al Sb Al Sb Al Sb Al Sb Al Sb Al Sb Al Sb Al Sb Al Sb Al Sb Al Sb Al Sb Al Sb Al Sb Al Sb Al Sb Al Sb Al Sb Al Sb Al Sb Al Sb Al Sb Al Sb Al Sb", "substrate_atoms": 192, "positions_from_the_learned_potential_A": [[-1.37, 9.85, 7.12], [-2.99, 7.42, 7.3], [-7.17, 5.19, 8.16], [-2.15, 6.93, 8.64], [-1.87, 10.36, 8.6], [-1.96, 8.64, 9.25], [-3.42, 10.67, 9.42], [-5.57, 6.61, 9.42], [-8.14, 6.53, 10.04], [-0.84, 10.73, 9.98], [0.51, 8.64, 10.48], [-4.78, 3.45, 10.94], [0.37, 6.92, 10.95], [-4.71, 5.18, 11.42], [-1.12, 7.25, 11.89], [-2.89, 10.03, 11.89], [-0.41, 10.02, 12.39], [-3.61, 7.25, 12.41], [-7.2, 5.19, 12.87], [-2.1, 6.91, 13.35], [-1.91, 10.37, 13.35], [-2.0, 8.64, 13.84], [-3.39, 10.72, 14.31], [-5.62, 6.56, 14.31], [-8.12, 6.56, 14.8], [-0.89, 10.72, 14.8], [0.49, 8.64, 15.27], [-4.8, 3.46, 15.75], [0.4, 6.91, 15.75], [-4.7, 5.19, 16.24], [-1.09, 7.26, 16.71], [-2.92, 10.02, 16.71], [-0.42, 10.02, 17.19], [-3.58, 7.26, 17.19], [-7.2, 5.19, 17.67], [-2.1, 6.91, 18.15], [-1.91, 10.37, 18.15], [-2.0, 8.64, 18.63], [-3.39, 10.72, 19.11], [-5.62, 6.56, 19.11], [-8.12, 6.56, 19.59], [-0.89, 10.72, 19.59], [0.49, 8.64, 20.06], [-4.8, 3.46, 20.55], [0.4, 6.91, 20.55], [-4.68, 5.19, 21.06], [-1.07, 7.26, 21.52], [-2.94, 10.07, 21.61], [-0.42, 10.07, 22.02], [-3.59, 7.3, 22.0], [-1.87, 12.1, 22.66], [-2.09, 6.93, 22.93], [-1.86, 10.36, 23.06], [-1.9, 8.63, 23.44], [-3.34, 10.53, 24.14], [-5.69, 6.59, 24.05], [-8.15, 6.68, 24.55], [-0.83, 10.68, 24.55], [0.19, 8.54, 25.16], [-4.48, 10.36, 25.5], [-4.56, 6.82, 25.34], [-4.36, 12.07, 25.8], [1.33, 7.05, 26.91], [-3.24, 10.12, 26.78], [-6.37, 9.85, 7.12], [-7.99, 7.42, 7.3], [2.83, 5.19, 8.16], [-7.15, 6.93, 8.64], [-6.87, 10.36, 8.6], [-6.95, 8.64, 9.25], [1.18, 3.76, 9.42], [4.42, 6.61, 9.42], [1.86, 6.53, 10.04], [-5.83, 10.73, 9.98], [-4.49, 8.64, 10.48], [-4.38, 10.36, 10.94], [-4.62, 6.92, 10.95], [-4.31, 12.09, 11.42], [-6.11, 7.25, 11.89], [1.71, 3.12, 11.89], [-5.41, 10.02, 12.39], [-8.61, 7.25, 12.41], [2.8, 5.19, 12.87], [-7.1, 6.91, 13.35], [2.7, 3.46, 13.35], [-7.0, 8.64, 13.84], [1.21, 3.81, 14.31], [4.38, 6.56, 14.31], [1.88, 6.56, 14.8], [-5.89, 10.72, 14.8], [-4.5, 8.64, 15.27], [-4.4, 10.37, 15.75], [-4.6, 6.91, 15.75], [-4.3, 12.1, 16.24], [-6.08, 7.26, 16.71], [1.68, 3.11, 16.71], [-5.42, 10.02, 17.19], [-8.58, 7.26, 17.19], [2.8, 5.19, 17.67], [-7.1, 6.91, 18.15], [2.7, 3.46, 18.15], [-7.0, 8.64, 18.63], [1.21, 3.81, 19.11], [4.38, 6.56, 19.11], [1.88, 6.56, 19.59], [-5.89, 10.72, 19.59], [-4.5, 8.64, 20.06], [-4.4, 10.37, 20.55], [-4.6, 6.91, 20.55], [-4.31, 12.1, 21.06], [-6.08, 7.21, 21.59], [1.66, 3.09, 21.55], [-5.43, 10.0, 22.01], [-8.61, 7.27, 22.03], [2.77, 5.17, 22.51], [-7.16, 6.92, 23.01], [-6.89, 10.35, 22.95], [-7.01, 8.64, 23.48], [1.24, 3.74, 24.04], [4.41, 6.57, 23.85], [1.86, 6.58, 24.35], [-5.88, 10.65, 24.42], [-4.6, 8.6, 25.27], [-0.01, 3.51, 25.25], [5.26, 6.91, 25.43], [0.3, 5.15, 25.81], [-5.53, 6.9, 26.82], [-0.58, 3.27, 26.89], [-1.77, 2.94, 7.12], [2.01, 7.42, 7.3], [-2.17, 5.19, 8.16], [2.84, 6.93, 8.64], [-2.27, 3.44, 8.6], [-2.35, 1.73, 9.25], [-3.82, 3.76, 9.42], [-0.57, 6.61, 9.42], [-3.14, 6.53, 10.04], [-1.23, 3.81, 9.98], [0.11, 1.72, 10.48], [0.22, 3.45, 10.94], [5.37, 6.92, 10.95], [0.29, 5.18, 11.42], [3.88, 7.25, 11.89], [-3.29, 3.12, 11.89], [-0.81, 3.11, 12.39], [1.39, 7.25, 12.41], [-2.2, 5.19, 12.87], [2.89, 6.91, 13.35], [-2.3, 3.46, 13.35], [-2.4, 1.73, 13.84], [-3.78, 3.81, 14.31], [-0.62, 6.56, 14.31], [-3.12, 6.56, 14.8], [-1.28, 3.81, 14.8], [0.1, 1.73, 15.27], [0.2, 3.46, 15.75], [-0.0, 0.0, 15.75], [0.3, 5.19, 16.24], [3.91, 7.26, 16.71], [-3.32, 3.11, 16.71], [-0.82, 3.11, 17.19], [1.41, 7.26, 17.19], [-2.2, 5.19, 17.67], [2.89, 6.91, 18.15], [-2.3, 3.46, 18.15], [-2.4, 1.73, 18.63], [-3.78, 3.81, 19.11], [-0.62, 6.56, 19.11], [-3.12, 6.56, 19.59], [-1.28, 3.81, 19.59], [0.1, 1.73, 20.06], [0.2, 3.46, 20.55], [-0.0, 0.0, 20.55], [0.3, 5.18, 21.06], [3.89, 7.27, 21.47], [-3.28, 3.06, 21.42], [-0.81, 3.14, 22.02], [1.4, 7.27, 22.01], [-2.28, 5.2, 22.48], [2.91, 6.92, 22.91], [-2.36, 3.43, 22.88], [-2.35, 1.72, 23.41], [-3.89, 3.64, 23.76], [-0.67, 6.52, 24.02], [-3.1, 6.77, 24.4], [-1.4, 3.9, 24.34], [0.03, 1.77, 25.01], [-4.58, 3.33, 25.43], [0.48, 6.85, 25.37], [-4.29, 5.13, 25.63], [3.57, 7.04, 26.09], [-3.07, 2.74, 25.96], [0.41, 2.57, 49.67], [2.73, 3.56, 50.48], [-5.84, 9.83, 48.09], [-5.98, 7.19, 47.93], [0.05, 2.89, 45.74], [2.59, 3.72, 45.8], [-5.82, 9.82, 43.55], [-5.98, 7.19, 43.55], [0.03, 2.9, 41.34], [2.56, 3.73, 41.34], [-5.82, 9.82, 39.12], [-5.98, 7.19, 39.12], [0.03, 2.9, 36.9], [2.56, 3.73, 36.9], [-5.82, 9.82, 34.68], [-5.98, 7.19, 34.68], [-0.02, 2.9, 32.46], [2.51, 3.74, 32.48], [-5.92, 9.94, 30.18], [-5.95, 7.29, 30.4], [0.38, 2.85, 28.38], [2.85, 3.78, 27.74], [-4.39, 6.03, 49.67], [-2.07, 7.02, 50.48], [-1.04, 6.38, 48.09], [-1.19, 3.73, 47.93], [-4.75, 6.35, 45.74], [-2.21, 7.17, 45.8], [-1.02, 6.36, 43.55], [-1.18, 3.73, 43.55], [-4.77, 6.36, 41.34], [-2.23, 7.19, 41.34], [-1.02, 6.36, 39.12], [-1.18, 3.73, 39.12], [-4.77, 6.36, 36.9], [-2.23, 7.19, 36.9], [-1.02, 6.36, 34.68], [-1.18, 3.73, 34.68], [-4.69, 6.36, 32.51], [-2.15, 7.17, 32.44], [-1.0, 6.39, 30.12], [-1.23, 3.76, 30.28], [-4.76, 6.18, 28.36], [-2.21, 6.95, 27.8], [3.11, 6.03, 49.67], [0.04, 0.1, 50.48], [-8.53, 6.38, 48.09], [-3.29, 10.65, 47.93], [2.75, 6.35, 45.74], [-0.1, 0.26, 45.8], [-8.52, 6.36, 43.55], [-3.29, 10.64, 43.55], [2.73, 6.36, 41.34], [-0.13, 0.27, 41.34], [-8.52, 6.36, 39.12], [-3.29, 10.64, 39.12], [2.73, 6.36, 36.9], [-0.13, 0.27, 36.9], [-8.52, 6.36, 34.68], [-3.29, 10.64, 34.68], [2.7, 6.37, 32.43], [-0.15, 0.26, 32.49], [-8.41, 6.28, 30.35], [-3.36, 10.59, 30.4], [2.93, 6.51, 27.79], [0.16, 0.29, 28.19], [-1.69, 9.49, 49.67], [-4.76, 3.56, 50.48], [-3.73, 2.92, 48.09], [1.51, 7.19, 47.93], [-2.05, 9.81, 45.74], [-4.9, 3.72, 45.8], [-3.72, 2.9, 43.55], [1.51, 7.19, 43.55], [-2.07, 9.82, 41.34], [-4.93, 3.73, 41.34], [-3.72, 2.9, 39.12], [1.51, 7.19, 39.12], [-2.07, 9.82, 36.9], [-4.93, 3.73, 36.9], [-3.72, 2.9, 34.68], [1.51, 7.19, 34.68], [-2.02, 9.79, 32.51], [-4.88, 3.73, 32.44], [-3.78, 2.82, 30.14], [1.59, 7.11, 30.15], [-2.29, 9.54, 28.24], [0.13, 10.54, 28.11]], "relaxed_positions_A": [[-1.37, 9.85, 7.12], [-2.99, 7.42, 7.3], [-7.17, 5.19, 8.16], [-2.15, 6.93, 8.64], [-1.87, 10.36, 8.6], [-1.96, 8.64, 9.25], [-3.42, 10.67, 9.42], [-5.57, 6.61, 9.42], [-8.14, 6.53, 10.04], [-0.84, 10.73, 9.98], [0.51, 8.64, 10.48], [-4.78, 3.45, 10.94], [0.37, 6.92, 10.95], [-4.71, 5.18, 11.42], [-1.12, 7.25, 11.89], [-2.89, 10.03, 11.89], [-0.41, 10.02, 12.39], [-3.61, 7.25, 12.41], [-7.2, 5.19, 12.87], [-2.1, 6.91, 13.35], [-1.91, 10.37, 13.35], [-2.0, 8.64, 13.84], [-3.39, 10.72, 14.31], [-5.62, 6.56, 14.31], [-8.12, 6.56, 14.8], [-0.89, 10.72, 14.8], [0.49, 8.64, 15.27], [-4.8, 3.46, 15.75], [0.4, 6.91, 15.75], [-4.7, 5.19, 16.24], [-1.09, 7.26, 16.71], [-2.92, 10.02, 16.71], [-0.42, 10.02, 17.19], [-3.58, 7.26, 17.19], [-7.2, 5.19, 17.67], [-2.1, 6.91, 18.15], [-1.91, 10.37, 18.15], [-2.0, 8.64, 18.63], [-3.39, 10.72, 19.11], [-5.62, 6.56, 19.11], [-8.12, 6.56, 19.59], [-0.89, 10.72, 19.59], [0.49, 8.64, 20.06], [-4.8, 3.46, 20.55], [0.4, 6.91, 20.55], [-4.68, 5.19, 21.04], [-1.07, 7.23, 21.5], [-2.95, 10.07, 21.6], [-0.43, 10.08, 22.0], [-3.58, 7.3, 21.98], [-1.87, 12.1, 22.66], [-2.09, 6.92, 22.93], [-1.86, 10.36, 23.09], [-1.89, 8.62, 23.39], [-3.33, 10.5, 24.15], [-5.7, 6.6, 24.05], [-8.15, 6.69, 24.53], [-0.81, 10.68, 24.53], [0.21, 8.54, 25.13], [-4.51, 10.36, 25.54], [-4.55, 6.82, 25.35], [-4.35, 12.08, 25.75], [1.33, 7.05, 26.9], [-3.23, 10.14, 26.78], [-6.37, 9.85, 7.12], [-7.99, 7.42, 7.3], [2.83, 5.19, 8.16], [-7.15, 6.93, 8.64], [-6.87, 10.36, 8.6], [-6.95, 8.64, 9.25], [1.18, 3.76, 9.42], [4.42, 6.61, 9.42], [1.86, 6.53, 10.04], [-5.83, 10.73, 9.98], [-4.49, 8.64, 10.48], [-4.38, 10.36, 10.94], [-4.62, 6.92, 10.95], [-4.31, 12.09, 11.42], [-6.11, 7.25, 11.89], [1.71, 3.12, 11.89], [-5.41, 10.02, 12.39], [-8.61, 7.25, 12.41], [2.8, 5.19, 12.87], [-7.1, 6.91, 13.35], [2.7, 3.46, 13.35], [-7.0, 8.64, 13.84], [1.21, 3.81, 14.31], [4.38, 6.56, 14.31], [1.88, 6.56, 14.8], [-5.89, 10.72, 14.8], [-4.5, 8.64, 15.27], [-4.4, 10.37, 15.75], [-4.6, 6.91, 15.75], [-4.3, 12.1, 16.24], [-6.08, 7.26, 16.71], [1.68, 3.11, 16.71], [-5.42, 10.02, 17.19], [-8.58, 7.26, 17.19], [2.8, 5.19, 17.67], [-7.1, 6.91, 18.15], [2.7, 3.46, 18.15], [-7.0, 8.64, 18.63], [1.21, 3.81, 19.11], [4.38, 6.56, 19.11], [1.88, 6.56, 19.59], [-5.89, 10.72, 19.59], [-4.5, 8.64, 20.06], [-4.4, 10.37, 20.55], [-4.6, 6.91, 20.55], [-4.32, 12.1, 21.03], [-6.08, 7.2, 21.58], [1.66, 3.11, 21.53], [-5.45, 10.01, 21.97], [-8.59, 7.26, 22.01], [2.77, 5.17, 22.51], [-7.16, 6.92, 23.03], [-6.9, 10.36, 22.96], [-7.0, 8.64, 23.44], [1.24, 3.74, 24.01], [4.42, 6.58, 23.84], [1.82, 6.59, 24.32], [-5.87, 10.64, 24.39], [-4.6, 8.59, 25.27], [-0.01, 3.5, 25.26], [5.26, 6.91, 25.43], [0.31, 5.15, 25.79], [-5.53, 6.89, 26.82], [-0.56, 3.24, 26.89], [-1.77, 2.94, 7.12], [2.01, 7.42, 7.3], [-2.17, 5.19, 8.16], [2.84, 6.93, 8.64], [-2.27, 3.44, 8.6], [-2.35, 1.73, 9.25], [-3.82, 3.76, 9.42], [-0.57, 6.61, 9.42], [-3.14, 6.53, 10.04], [-1.23, 3.81, 9.98], [0.11, 1.72, 10.48], [0.22, 3.45, 10.94], [5.37, 6.92, 10.95], [0.29, 5.18, 11.42], [3.88, 7.25, 11.89], [-3.29, 3.12, 11.89], [-0.81, 3.11, 12.39], [1.39, 7.25, 12.41], [-2.2, 5.19, 12.87], [2.89, 6.91, 13.35], [-2.3, 3.46, 13.35], [-2.4, 1.73, 13.84], [-3.78, 3.81, 14.31], [-0.62, 6.56, 14.31], [-3.12, 6.56, 14.8], [-1.28, 3.81, 14.8], [0.1, 1.73, 15.27], [0.2, 3.46, 15.75], [0.0, 0.0, 15.75], [0.3, 5.19, 16.24], [3.91, 7.26, 16.71], [-3.32, 3.11, 16.71], [-0.82, 3.11, 17.19], [1.41, 7.26, 17.19], [-2.2, 5.19, 17.67], [2.89, 6.91, 18.15], [-2.3, 3.46, 18.15], [-2.4, 1.73, 18.63], [-3.78, 3.81, 19.11], [-0.62, 6.56, 19.11], [-3.12, 6.56, 19.59], [-1.28, 3.81, 19.59], [0.1, 1.73, 20.06], [0.2, 3.46, 20.55], [0.0, 0.0, 20.55], [0.3, 5.18, 21.04], [3.89, 7.25, 21.46], [-3.28, 3.07, 21.4], [-0.83, 3.14, 21.98], [1.41, 7.27, 21.98], [-2.28, 5.2, 22.46], [2.91, 6.92, 22.93], [-2.37, 3.44, 22.88], [-2.35, 1.72, 23.37], [-3.9, 3.63, 23.72], [-0.67, 6.52, 23.99], [-3.11, 6.79, 24.37], [-1.38, 3.9, 24.31], [0.02, 1.76, 24.97], [-4.55, 3.33, 25.43], [0.45, 6.85, 25.39], [-4.27, 5.13, 25.58], [3.57, 7.05, 26.07], [-3.02, 2.73, 25.88], [0.44, 2.58, 49.65], [2.77, 3.56, 50.45], [-5.8, 9.84, 48.07], [-5.95, 7.19, 47.91], [0.09, 2.9, 45.72], [2.63, 3.72, 45.77], [-5.79, 9.82, 43.53], [-5.95, 7.19, 43.53], [0.06, 2.91, 41.31], [2.6, 3.73, 41.31], [-5.79, 9.82, 39.1], [-5.95, 7.19, 39.1], [0.06, 2.91, 36.88], [2.6, 3.73, 36.88], [-5.79, 9.82, 34.66], [-5.95, 7.19, 34.66], [0.03, 2.91, 32.45], [2.55, 3.75, 32.45], [-5.89, 9.95, 30.17], [-5.9, 7.3, 30.37], [0.45, 2.85, 28.36], [2.91, 3.8, 27.69], [-4.35, 6.03, 49.65], [-2.03, 7.02, 50.45], [-1.0, 6.38, 48.07], [-1.15, 3.74, 47.91], [-4.71, 6.35, 45.72], [-2.17, 7.18, 45.77], [-0.99, 6.36, 43.53], [-1.15, 3.73, 43.53], [-4.74, 6.36, 41.31], [-2.2, 7.19, 41.31], [-0.99, 6.36, 39.1], [-1.15, 3.73, 39.1], [-4.74, 6.36, 36.88], [-2.2, 7.19, 36.88], [-0.99, 6.36, 34.66], [-1.15, 3.73, 34.66], [-4.65, 6.37, 32.5], [-2.12, 7.17, 32.4], [-0.96, 6.39, 30.1], [-1.16, 3.77, 30.24], [-4.71, 6.19, 28.34], [-2.16, 6.97, 27.73], [3.14, 6.03, 49.65], [0.07, 0.11, 50.45], [-8.5, 6.38, 48.07], [-3.25, 10.65, 47.91], [2.78, 6.35, 45.72], [-0.07, 0.26, 45.77], [-8.48, 6.36, 43.53], [-3.25, 10.65, 43.53], [2.76, 6.36, 41.31], [-0.1, 0.28, 41.31], [-8.48, 6.36, 39.1], [-3.25, 10.65, 39.1], [2.76, 6.36, 36.88], [-0.1, 0.28, 36.88], [-8.48, 6.36, 34.66], [-3.25, 10.65, 34.66], [2.74, 6.38, 32.42], [-0.1, 0.27, 32.44], [-8.35, 6.28, 30.33], [-3.34, 10.6, 30.38], [2.95, 6.53, 27.78], [0.22, 0.28, 28.13], [-1.66, 9.49, 49.65], [-4.73, 3.56, 50.45], [-3.7, 2.92, 48.07], [1.54, 7.19, 47.91], [-2.02, 9.81, 45.72], [-4.87, 3.72, 45.77], [-3.68, 2.91, 43.53], [1.55, 7.19, 43.53], [-2.04, 9.82, 41.31], [-4.9, 3.73, 41.31], [-3.68, 2.91, 39.1], [1.55, 7.19, 39.1], [-2.04, 9.82, 36.88], [-4.9, 3.73, 36.88], [-3.68, 2.91, 34.66], [1.55, 7.19, 34.66], [-1.99, 9.79, 32.5], [-4.85, 3.73, 32.4], [-3.71, 2.82, 30.13], [1.63, 7.11, 30.11], [-2.27, 9.56, 28.23], [0.17, 10.53, 28.07]], "largest_force_eV_per_A": 0.11}, "notes_on_the_results": {"warnings": ["The joined cell has rearranged, moving an atom of F in AlF₃ by 2.5 Å, and another search could end elsewhere."]}, "run_times": ["structure search with the learned potential PET-MAD and D3 (280 atoms): 1,469 s on 16 vCPUs (AMD EPYC).", "r²SCAN+rVV10 potentials and edges of a bulk crystal in our DFT code, 2 runs (2 to 8 atoms): 8 to 9 s each on 16 vCPUs (AMD EPYC).", "HSE06 band edges of a bulk crystal in our DFT code, 2 runs (2 to 8 atoms): 10 to 15 s each on 16 vCPUs (AMD EPYC, Intel Xeon).", "r²SCAN+rVV10 relaxation of a slab in our DFT code, 3 runs (88 to 280 atoms): 89 to 1,055 s each on 16 vCPUs (AMD EPYC).", "r²SCAN+rVV10 single point of a slab in our DFT code, 3 runs (88 to 280 atoms): 90 to 645 s each on 16 vCPUs (AMD EPYC, Intel Xeon)."]}